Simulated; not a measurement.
{"formula": "Cu11As3", "space_group": "Amm2", "property": "Bader charges", "method": {"name": "r²SCAN, with Bader's analysis of the density", "program": "our DFT code", "known_error": "In our tests on over 100 crystals, our DFT code's and VASP's mean charges of an element differed by 0.01 e in the median, and by about 0.3 e at most, in perchlorates, where our DFT code's match a calculation with all the electrons."}, "notes": ["Sites are numbered by element in the order of the structure's list, and are given only where an element's atoms differ by 0.05 e or more.", "A Bader charge is not an oxidation state: in a salt it's usually smaller, and in an alloy it also counts how the atoms share the space.", "Our own script averages the atoms' charges, and gives any maximum of the density on a bond between two like atoms of a non-metal or metalloid to those atoms.", "Electrons between the atoms, as in an electride, count as an atom's unless the density has a maximum there."], "values": {"mean_charges_e": {"Cu": 0.12, "As": -0.45}, "charges_of_unlike_sites_e": {"Cu1": 0.16, "Cu2": 0.16, "Cu3": 0.13, "Cu4": 0.15, "Cu5": 0.09, "Cu6": 0.06}, "mean_basin_volumes_Å3": {"Cu": 11.4, "As": 16.7}}, "structure": {"cell": {"a": 4.191, "b": 18.333, "c": 4.586}, "sites": [["Cu", "2a", 0, 0, 0], ["Cu", "4d", 0, 0.0715, 0.4873], ["Cu", "4d", 0, 0.2146, 0.4927], ["Cu", "4e", 0.5, 0.0724, 0.1793], ["Cu", "4e", 0.5, 0.1472, 0.6627], ["Cu", "4e", 0.5, 0.2144, 0.1647], ["As", "2b", 0.5, 0, 0.6578], ["As", "4d", 0, 0.1441, -0.0004]], "relaxed_in": "r²SCAN", "starting_structure": "a guess, made by putting other elements into another crystal's structure, and relaxing or resizing it with learned potentials"}, "ground_state": {"method": "r²SCAN", "program": "our DFT code", "energy_above_hull_meV_per_atom": 50, "magnetic_order": "none"}, "run_times": {"this_property": ["Our DFT code, r²SCAN single point with Bader charges (14 atoms, 512 k-points): 30 s on 16 vCPUs (AMD EPYC)."]}}